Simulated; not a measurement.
{"formula": "NaCr2CmO8", "space_group": "I-4m2", "property": "magnetic ground state among collinear orders", "method": {"name": "r²SCAN", "program": "dft", "known_error": "On compounds of Ce, Yb and the actinides in our tests, it told rightly whether a magnet has a net moment or is an antiferromagnet in 29 of 41, and gave moments to 30 of 43 that have no magnetic order."}, "notes": ["The moments are spins alone, and a site's is that within a sphere whose radius is about 0.4 of its atom's shortest bond.", "The values with spin–orbit coupling rest on a further run, with no atom moved and the spins started along c. All the others leave it out.", "Nearly all the compounds of Cm from which the hull is built are copies of like elements' compounds, so a missing competing phase is likelier than usual.", "The gap in r²SCAN is typically 20 to 30% too narrow, by our tests.", "With spin–orbit coupling a gap in r²SCAN is usually too narrow, so it needn't be nearer the real one than the gap without."], "caution": "Some of these results are doubtful; see the notes after them.", "values": {"magnetic_order": "antiferromagnetic", "kind_of_order_is_decided_in_this_method": true, "net_moment_μB_per_formula_unit": 0.0, "site_moments_μB": {"Cm": [6.42, -6.42]}, "with_spin_orbit": {"sizes_of_spin_moments_μB": {"Cm": 6.23}}, "without_it_on_the_same_k_points": {"sizes_of_spin_moments_μB": {"Cm": 6.42}}, "list_of_orders": [{"order": "spins opposed in half of the Cm–Cm pairs at 6.01 Å, all at 6.29 Å and all at 7.25 Å", "energy_meV_per_magnetic_atom": -1.0}, {"order": "the ground state's order (spins opposed in half of the Cm–Cm pairs at 6.01 Å, none at 6.29 Å and all at 7.25 Å)", "energy_meV_per_magnetic_atom": -0.7}, {"order": "spins opposed in half of the Cm–Cm pairs at 6.01 Å, all at 6.29 Å and half at 7.25 Å", "energy_meV_per_magnetic_atom": -0.7}, {"order": "spins opposed in all of the Cm–Cm pairs at 6.01 Å, none at 6.29 Å and none at 7.25 Å", "energy_meV_per_magnetic_atom": -0.1}, {"order": "parallel spins", "energy_meV_per_magnetic_atom": 0}]}, "structure": {"cell": {"a": 7.247, "c": 6.295}, "sites": [["Na", "2a", 0, 0, 0], ["Cr", "2b", 0, 0, 0.5], ["Cr", "2c", 0, 0.5, 0.25], ["Cm", "2d", 0, 0.5, 0.75], ["O", "8i", 0.1827, 0, 0.3464], ["O", "8i", 0.3227, 0, 0.9124]], "relaxed_in": "r²SCAN", "starting_structure": "a guess, made by putting other elements into another crystal's structure, with its cell estimated from like compounds, by learned potentials and a fit to DFT's volumes"}, "ground_state": {"method": "r²SCAN", "program": "dft", "energy_above_hull_meV_per_atom": 0}, "notes_on_the_results": {"notes": ["By their coarse meshes of k-points, the list's energies can be several meV off.", "Spins are opposed in half of the Cm–Cm pairs at 6.01 Å and in none at 6.29 Å. The spins form alternating (110) layers, 5.1 Å apart. With its spins parallel, the net moment is 7.00 μB per formula unit, which counts the spin outside the spheres too.", "No state is clearly lower than this one, of those found from five collinear starts. The list's distances and energies, per Cm, are from rougher runs with fewer k-points, on the structure relaxed from parallel spins. With the full k-points, and relaxed only where that promised a gain, this state lies 0.8 meV per Cm below parallel spins. Relaxing this order promised next to no gain, so its structure is the one to which the parallel start relaxed."]}}